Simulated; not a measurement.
{"formula": "CrCmS3", "space_group": "Pnma", "property": "altermagnetism and spin splitting", "method": {"name": "r²SCAN", "program": "dft", "known_error": "Its classing of a given order agreed with a second analysis for all 137 antiferromagnets in our tests, so it is as sure as the calculated order and structure."}, "notes": ["In the calculated order, spins are opposed in all of the Cr–Cr pairs at 3.32 Å and in all of the Cm–Cr pairs at 3.49 Å. The real crystal's pattern can be another.", "The values leave out spin–orbit coupling.", "The remaining notes are on the crystal's structure and ground state.", "Nearly all the compounds of Cm from which the hull is built are copies of like elements' compounds, so a missing competing phase is likelier than usual.", "r²SCAN can choose the wrong magnetic order, or give one to a crystal that really has none."], "caution": "The crystal's structure or ground state is in some doubt; see the notes after the results.", "structure": {"cell": {"a": 7.694, "b": 3.743, "c": 13.008}, "sites": [["Cr", "4c", 0.1555, 0.25, 0.0514], ["Cm", "4c", 0.408, 0.25, 0.8285], ["S", "4c", 0.0164, 0.25, 0.889], ["S", "4c", 0.1614, 0.25, 0.494], ["S", "4c", 0.3074, 0.25, 0.2106]], "relaxed_in": "r²SCAN", "starting_structure": "a guess, made by putting other elements into another crystal's structure, with its cell estimated from like compounds, by learned potentials and a fit to DFT's volumes"}, "values": {"is_altermagnet": false, "largest_spin_moment_within_a_sphere_μB": 6.75, "best_other_order_less_best_altermagnet_meV_per_magnetic_atom": -0.9}, "ground_state": {"method": "r²SCAN", "program": "dft", "energy_above_hull_meV_per_atom": 0, "magnetic_order": "antiferromagnetic"}, "notes_on_the_results": {"notes": ["It isn't an altermagnet, since an inversion takes one spin's atoms to the other's, which makes the two spins' bands the same at every k-point. Of the orders that were searched, the best altermagnet lies within 1 meV per Cr or Cm atom of it, which is too close to rank. That compares the best order of each sort on the structure and k-points of the search's rougher runs, and so leaves out what each gains by relaxing.", "The remaining notes are on the crystal's structure and ground state.", "Without a U, the gap in r²SCAN of a compound with moments on an open d shell can be several times too narrow."]}}